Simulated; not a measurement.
{"series": "Adsorption of compounds of Hf on bare NiSi(010), in the setting Pnma, whose b is the shortest axis", "what_changes": "the ligands", "about": "These values are gathered from the members' own records, and the series may have further members that aren't given here. A pair of members is compared in the methods that have both. The methods disagree on it if two put it in opposite orders, each by more than any stated margin, and it's otherwise too close to tell if one is within that margin. Signs are counted likewise. A percentage is null where the mean size is within the margin. Agreement between methods doesn't show that they're right.", "quantities": [{"quantity": "adsorption energy, in eV", "methods_and_checks": ["Plane-wave PAW DFT, with one adsorbate in a periodic slab's cell. A learned potential proposed the poses, r²SCAN+rVV10 relaxed the best, and the other functionals took its lowest structure, which they relaxed again on metals and left as it was elsewhere, so another form may be lower in them. Each value is for the lowest structure found in which the adsorbate stays whole, counted from the clean slab and the free adsorbate, and is negative for binding. A member that reacted in every start, or in effect in its lowest structure, is missing. Reactions weren't searched for and no barrier was calculated, so a member with no remark on a lower product may be only metastable too. Members can also differ in their cell, as each one's coverage shows, and unlike surfaces in their slab's thickness and in how fully they're ended."], "members": [{"member": "HfCl4", "note": "0.9 per nm²; Hf bonded to the surface's Ni at 2.42 Å; counted from a metastable form of the clean slab; its class is unchecked against measurements; its own record has a doubt", "r²SCAN+rVV10": -2.07, "rev-vdW-DF2": -1.69, "vdW-DF2": -0.49}, {"member": "HfI4", "note": "0.9 per nm²; Hf bonded to the surface's Si at 2.62 Å, with 2 Hf–I bonds much stretched; counted from a metastable form of the clean slab; the search also met a lower product of a reaction, at -3.32 eV in r²SCAN+rVV10; its class is unchecked against measurements; its own record has a doubt", "r²SCAN+rVV10": -2.99, "rev-vdW-DF2": -2.6}, {"member": "Hf(NMe2)4", "note": "0.4 per nm²; Hf bonded to the surface's Ni at 2.99 Å, with 1 Hf–N bond much stretched; counted from a metastable form of the clean slab; its class is unchecked against measurements; its own record has a doubt", "r²SCAN+rVV10": -3.73, "rev-vdW-DF2": -3.18, "vdW-DF2": -1.83}, {"member": "HfCp(NMe2)3", "note": "0.4 per nm²; N bonded to the surface's Si at 1.85 Å, with 2 Hf–N bonds much stretched; counted from a metastable form of the clean slab; its class is unchecked against measurements; its own record has a doubt", "r²SCAN+rVV10": -2.67, "rev-vdW-DF2": -2.2}, {"member": "Hf(NEtMe)4", "note": "0.4 per nm²; N bonded to the surface's Si at 1.85 Å; counted from a metastable form of the clean slab; its class is unchecked against measurements", "r²SCAN+rVV10": -3.43, "rev-vdW-DF2": -2.91, "vdW-DF2": -1.54}], "agreement": {"margin": 0.05, "all methods": {"on_each_member's_sign": {"agree": 5, "disagree": 0}, "on_each_pair's_order": {"agree": 10, "disagree": 0}}, "rev-vdW-DF2 against r²SCAN+rVV10": {"on_each_member's_sign": {"agree": 5, "disagree": 0}, "on_each_pair's_order": {"agree": 10, "disagree": 0}, "mean_difference": 0.462, "mean_absolute_difference_as_percent_of_the_mean_size": 15.5, "mean_absolute_difference_in_changes_between_members_as_percent_of_their_mean_size": 11.5}, "vdW-DF2 against r²SCAN+rVV10": {"on_each_member's_sign": {"agree": 3, "disagree": 0}, "on_each_pair's_order": {"agree": 3, "disagree": 0}, "mean_difference": 1.79, "mean_absolute_difference_as_percent_of_the_mean_size": 58.2, "mean_absolute_difference_in_changes_between_members_as_percent_of_their_mean_size": 19.3}}}]}